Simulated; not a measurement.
{"formula": "Y2AuSn3", "space_group": "Fmmm", "property": "plasma frequency and Fermi velocity", "method": {"name": "r²SCAN", "program": "The DFT code and BoltzTraP2 26.3.1", "known_error": "In our tests on 28 metals, its plasma frequencies missed the measured ones by 13% in the median and were mostly too high, most of all in the magnets Fe and FeSn, at 1.7 and 2.6 times the measured."}, "notes": ["BoltzTraP2 interpolated the bands from 779 irreducible k-points. The sums over the Fermi surface are at 300 K, without spin–orbit coupling. The plasma frequency is Drude's, unscreened. All electrons are taken to have one mean free path λ, which isn't calculated. Correlations that make electrons heavier are left out."], "structure": {"cell": {"a": 9.656, "b": 8.095, "c": 15.768}, "sites": [["Y", "8f", 0.25, 0.25, 0.25], ["Y", "8h", 0, 0.2455, 0], ["Au", "8i", 0, 0, 0.331], ["Sn", "8i", 0, 0, 0.1646], ["Sn", "16n", 0.263, 0, 0.0874]], "relaxed_in": "r²SCAN", "starting_structure": "a guess, made by putting other elements into a known structure and scaling its cell"}, "values": {"plasma_frequency_eV": 3.29, "rms_fermi_velocity_1e5_m_per_s": 5.07, "resistivity_times_mean_free_path_1e-16_ohm_m2": 25.6, "lowest_plasma_frequency_eV": 2.54, "highest_plasma_frequency_eV": 4.32, "resistivity_times_mean_free_path_along_best_axis_1e-16_ohm_m2": 16.7, "resistivity_times_mean_free_path_along_worst_axis_1e-16_ohm_m2": 35.0}, "ground_state": {"method": "r²SCAN", "program": "dft", "energy_above_hull_meV_per_atom": 253, "magnetic_order": "none"}, "notes_on_the_results": {"notes": ["The plasma frequency is 4.32 eV along a, 2.70 along c and 2.54 along b, with a root mean square of 3.29. On their own k-mesh, these sums have 0.41 states per eV and atom at the Fermi level.", "The resistivity times λ is 16.7 × 10⁻¹⁶ Ω m² along a, 35.0 along b and 35.0 along c, with a harmonic mean of 25.6.", "The remaining notes are on the crystal's structure and ground state.", "Started from a learned potential's guess instead, DFT relaxes the crystal into another form, with space group Fmmm and 24.77 Å³ per atom, which is 6 meV per atom lower, and which the energy above the hull doesn't count."]}, "run_times": {"this_property": ["r²SCAN single point with band energies, 7 runs (12 atoms, 189 k-points): from 11 s (bands at 54 k-points) to 50 s (bands at 779 k-points) on 16 vCPUs, summing to 3.8 min.", "BoltzTraP2, band interpolation and Boltzmann transport, 4 runs (12 atoms, 7 bands): from 2 s (54 irreducible k-points) to 5 s (779 irreducible k-points) on 4 vCPUs (AMD EPYC), summing to 15 s.", "Together these used 61 vCPU-minutes."]}}